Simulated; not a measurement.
{"property": "wetting of a surface by a metal: the energies of its first pseudomorphic layers", "metal": "Pt", "substrate": "Ir(111)", "series": ["Whole layers on Ir(111), by the metal", "Whole layers of Pt, by the substrate"], "slab": "The slab was cut from the bulk crystal, and its lowest 2 atoms are held. Its cell has 8 atoms.", "method": "Plane-wave PAW DFT, with a dipole correction, a 18×18 k-mesh and 0.15 eV of Gaussian smearing, from which the energies are extrapolated to none. r²SCAN+rVV10 (cutoff 570 eV) chose the structures. PBEsol (420 eV), rev-vdW-DF2 (420 eV) and RPBE (420 eV) relaxed those again wherever they give a value, with no wider search. Each of these has its own lattice constant. In the DFT code each final energy had a search for lower electronic states with collinear spins, which doesn't try every magnetic order. There is no spin–orbit, zero-point or thermal term, and no vibrations were calculated. The free atom is in each method's lowest state, which needn't be the real atom's.", "search": "Each layer has one atom in the face's smallest cell. It was relaxed from each deep hollow of the best stack so far. The stacks of two and three were also built whole on the clean slab, with each layer in either of its two deepest places, and relaxed. Each method then relaxed the best again from a shifted start with no symmetry, while the other places may be saddles. The buried layer began as the first, with its atom and the substrate's top one swapped. The face's smallest cell allows nothing with a longer period, such as a slightly denser or looser layer, a dislocation, a ripple, or an alloy or antiferromagnetic order within a layer, any of which could lie lower. The clean face is unreconstructed too, which favours wetting where the real one reconstructs.", "definitions": "A layer's energy is the best stack's with it less the best without it, for each atom, over the unstrained bulk metal. If the first is negative, a whole layer is lower than large islands on this bare surface, so the metal wets it in equilibrium. If it's positive, this pseudomorphic layer alone doesn't wet.", "known_errors": "This method missed our own mark against measurements. In r²SCAN+rVV10 the first layer's sign gave the observed growth in 29 of 35 pairs, and wrongly said 'wets' in 1 and 'does not wet' in 5, while guessing that metals alone are wetted gets 29. Most of the latter misses are cobalt's. Real growth needn't be in equilibrium, and no nitride or carbide was among those pairs. On twelve of their own faces, metals' layers, which should be zero, were within 0.04 eV of it (about 1% of their cohesive energies). The smallest cell can hold a layer that isn't stable. ", "doubts": ["Some of these results are doubtful; see the notes after them."], "layers'_energies_over_the_bulk_metal_eV": {"layer 1": {"r²SCAN+rVV10": -0.37, "PBEsol": -0.37, "rev-vdW-DF2": -0.36, "RPBE": -0.36}, "layer 2": {"r²SCAN+rVV10": -0.03, "PBEsol": -0.02, "rev-vdW-DF2": -0.02, "RPBE": -0.02}, "layer 3": {"r²SCAN+rVV10": 0.07, "PBEsol": 0.07, "rev-vdW-DF2": 0.06, "RPBE": 0.07}}, "agreement_on_the_sign": {"layer 1": "all 4 methods agree", "layer 2": "too close to tell, as a value is within 0.04 eV of zero", "layer 3": "all 4 methods agree"}, "first_layer's_change_of_the_surface_energy_J_per_m2": {"r²SCAN+rVV10": -0.94, "PBEsol": -0.94, "rev-vdW-DF2": -0.89, "RPBE": -0.88}, "first_layer's_binding_against_free_atoms_eV": {"r²SCAN+rVV10": 6.48, "PBEsol": 6.79, "rev-vdW-DF2": 6.26, "RPBE": 5.19}, "first_layer_buried_under_the_substrate's_top_layer_over_lying_on_it_eV": {"r²SCAN+rVV10": 0.62, "PBEsol": 0.6, "rev-vdW-DF2": 0.59, "RPBE": 0.6}, "free_atom's_unpaired_electrons": {"r²SCAN+rVV10": 2.0, "PBEsol": 2.0, "rev-vdW-DF2": 2.0, "RPBE": 2.0}, "bulk_metal_cohesive_energy_eV": {"r²SCAN+rVV10": 6.11, "PBEsol": 6.41, "rev-vdW-DF2": 5.9, "RPBE": 4.83}, "in_r²SCAN+rVV10": {"surface_cell_ang": [[2.711, 0.0], [1.356, 2.348]], "bulk_metal": "fcc, with a = 3.926 Å", "principal_strains_of_the_layers_percent": {"against its own fcc (111)": [-2.3, -2.3]}, "clean_slab": {"work_function_eV": 5.63}, "with 1 layer": {"neighbours_beneath_from_the_first_layer_up": ["3 Ir at 2.78 Å, and straight above Ir at a depth of 6.67 Å"], "top_layer's_other_places_over_this_one_eV": {"3 Ir at 2.80 Å, and straight above Ir at a depth of 4.48 Å": 0.09}, "bader_charges_from_the_first_layer_up_e": [-0.1], "Hirshfeld_moments_from_the_first_layer_up_muB": [0.0], "top_layer's_d_band_centre_within_-10_to_8_eV_of_the_Fermi_level_eV": -2.75, "work_function_eV": 5.68, "atoms_ang": ["Ir 1.356 0.783 2.000", "Ir 2.711 1.565 4.214", "Ir 0.000 0.000 6.407", "Ir 1.356 0.783 8.629", "Ir 2.711 1.565 10.843", "Ir 0.001 0.001 13.061", "Ir 1.357 0.783 15.279", "Ir 2.713 1.566 17.434", "Pt 4.067 2.348 19.728"]}, "with 2 layers": {"neighbours_beneath_from_the_first_layer_up": ["3 Ir at 2.75 Å, and straight above Ir at a depth of 6.65 Å", "3 Pt at 2.83 Å, and straight above Ir at a depth of 6.79 Å"], "top_layer's_other_places_over_this_one_eV": {"3 Pt at 2.86 Å, and straight above Ir at a depth of 4.66 Å": 0.06}, "bader_charges_from_the_first_layer_up_e": [-0.01, -0.07], "Hirshfeld_moments_from_the_first_layer_up_muB": [0.0, 0.0], "top_layer's_d_band_centre_within_-10_to_8_eV_of_the_Fermi_level_eV": -2.46, "work_function_eV": 5.82, "atoms_ang": ["Ir 1.356 0.783 2.000", "Ir 2.711 1.565 4.214", "Ir 0.000 0.000 6.407", "Ir 1.356 0.783 8.629", "Ir 2.712 1.566 10.842", "Ir 0.001 0.000 13.060", "Ir 1.356 0.783 15.278", "Ir 2.712 1.566 17.448", "Pt 4.068 2.348 19.709", "Pt 5.423 3.131 22.071"]}, "with 3 layers": {"neighbours_beneath_from_the_first_layer_up": ["1 Ir at 2.75 Å and 2 Ir at 2.76 Å, and straight above Ir at a depth of 6.66 Å", "3 Pt at 2.81 Å, and straight above Ir at a depth of 6.78 Å", "2 Pt at 2.83 Å and 1 Pt at 2.84 Å, and straight above Ir at a depth of 6.97 Å"], "top_layer's_other_places_over_this_one_eV": {"2 Pt at 2.85 Å and 1 Pt at 2.86 Å, and straight above Pt at a depth of 4.73 Å": 0.05}, "bader_charges_from_the_first_layer_up_e": [-0.04, 0.02, -0.05], "Hirshfeld_moments_from_the_first_layer_up_muB": [0.0, 0.0, 0.0], "top_layer's_d_band_centre_within_-10_to_8_eV_of_the_Fermi_level_eV": -2.39, "work_function_eV": 5.91, "atoms_ang": ["Ir 1.356 0.783 2.000", "Ir 2.711 1.565 4.214", "Ir -0.002 -0.001 6.407", "Ir 1.353 0.782 8.630", "Ir 2.707 1.564 10.842", "Ir -0.005 -0.002 13.061", "Ir 1.350 0.780 15.277", "Ir 2.706 1.563 17.452", "Pt 4.060 2.345 19.719", "Pt 5.412 3.126 22.057", "Pt 6.762 3.910 24.417"]}, "with the buried layer": {"top_atoms_ang": ["Ir 0.000 0.000 13.063", "Ir 1.356 0.783 15.246", "Pt 2.712 1.566 17.514", "Ir 4.067 2.349 19.756"]}}, "notes_on_the_results": {"doubts": ["The program questioned the state or energy of the free atom in PBEsol (fractionally_occupied_shell) and the free atom in rev-vdW-DF2 (fractionally_occupied_shell)."]}, "run_times": ["r²SCAN+rVV10 relaxation of a bulk metal in the DFT code, 2 runs (1 atoms): 10 to 12 s each on 8 vCPUs (AMD EPYC).", "r²SCAN+rVV10 relaxation of a clean slab (8 atoms): 131 s on 16 vCPUs (AMD EPYC).", "r²SCAN+rVV10 relaxation of whole layers, with the search for lower states, in the DFT code, 21 runs (9 to 11 atoms): 259 to 1,642 s each on 8 vCPUs (AMD EPYC, AMD EPYC 9755, Intel Xeon).", "r²SCAN+rVV10 relaxation of whole layers from a shifted start, with no symmetry, in the DFT code, 8 runs (9 to 11 atoms): 67 to 344 s each on 8 vCPUs (AMD EPYC, Intel Xeon).", "PBEsol relaxation of a bulk metal in the DFT code, 2 runs (1 atoms): 7 to 8 s each on 8 vCPUs (AMD EPYC).", "PBEsol relaxation of a clean slab (8 atoms): 6 s on 16 vCPUs (AMD EPYC).", "PBEsol relaxation of whole layers, with the search for lower states, in the DFT code, 4 runs (9 to 11 atoms): 95 to 122 s each on 8 vCPUs (AMD EPYC).", "PBEsol relaxation of whole layers from a shifted start, with no symmetry, in the DFT code, 4 runs (9 to 11 atoms): 41 to 149 s each on 8 vCPUs (AMD EPYC).", "rev-vdW-DF2 relaxation of a bulk metal in the DFT code, 2 runs (1 atoms): 7 to 9 s each on 8 vCPUs (AMD EPYC).", "rev-vdW-DF2 relaxation of a clean slab (8 atoms): 7 s on 16 vCPUs (AMD EPYC).", "rev-vdW-DF2 relaxation of whole layers, with the search for lower states, in the DFT code, 4 runs (9 to 11 atoms): 98 to 301 s each on 8 vCPUs (AMD EPYC).", "rev-vdW-DF2 relaxation of whole layers from a shifted start, with no symmetry, in the DFT code, 4 runs (9 to 11 atoms): 35 to 141 s each on 8 vCPUs (AMD EPYC).", "RPBE relaxation of a bulk metal in the DFT code, 2 runs (1 atoms): 8 to 9 s each on 8 vCPUs (AMD EPYC).", "RPBE relaxation of a clean slab (8 atoms): 6 s on 16 vCPUs (AMD EPYC).", "RPBE relaxation of whole layers, with the search for lower states, in the DFT code, 4 runs (9 to 11 atoms): 97 to 150 s each on 8 vCPUs (AMD EPYC).", "RPBE relaxation of whole layers from a shifted start, with no symmetry, in the DFT code, 4 runs (9 to 11 atoms): 36 to 166 s each on 8 vCPUs (AMD EPYC).", "r²SCAN+rVV10 single point of a clean slab, with the search for lower states, in the DFT code (8 atoms): 125 s on 16 vCPUs (AMD EPYC).", "r²SCAN+rVV10 states of a free atom in the DFT code (1 atoms): 323 s on 8 vCPUs (AMD EPYC).", "PBEsol single point of a clean slab, with the search for lower states, in the DFT code (8 atoms): 41 s on 16 vCPUs (AMD EPYC).", "PBEsol states of a free atom in the DFT code (1 atoms): 16 s on 8 vCPUs (AMD EPYC).", "rev-vdW-DF2 single point of a clean slab, with the search for lower states, in the DFT code (8 atoms): 41 s on 16 vCPUs (AMD EPYC).", "rev-vdW-DF2 states of a free atom in the DFT code (1 atoms): 41 s on 8 vCPUs (AMD EPYC).", "RPBE single point of a clean slab, with the search for lower states, in the DFT code (8 atoms): 38 s on 16 vCPUs (AMD EPYC).", "RPBE states of a free atom in the DFT code (1 atoms): 24 s on 8 vCPUs (AMD EPYC)."]}